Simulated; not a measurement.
{"material": "rutile TiO₂ with 2 La for Ti and 1 O vacancy in 8 formula units, in the lowest arrangement found, as a (101) film clamped to the lattice of RuO₂", "wanted": "its permittivity, soft modes and gap, as a capacitor's dielectric", "method": "Plane-wave PAW PBEsol in VASP 6.6.1, at 600 eV, in a periodic cell of Ti₆La₂O₁₅, after a search with the learned potential PET-MAD. A film starts from the stress-free cell, and fails if that does.", "no_result": "In the search with the learned potential it turned into another structure from every start, so DFT didn't relax it.", "run_times": ["a search with the learned potential PET-MAD, 3 runs (12 to 23 atoms): 31 to 201 s each on 16 vCPUs (AMD EPYC).", "a search with the learned potential PET-MAD (23 atoms): 146 s on 32 vCPUs (Intel Xeon).", "PBEsol relaxation in VASP, 6 runs (12 to 23 atoms): 276 to 414 s each on 16 vCPUs (AMD EPYC, Intel Xeon).", "PBEsol forces on displaced atoms in VASP, 10 runs (23 atoms): 1,088 to 1,782 s each on 16 vCPUs (AMD EPYC, Intel Xeon)."]}